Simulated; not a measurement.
{"material": "Fm-3m LaSb(100) on R-3m BaSiF₆(11-20)", "family": "metals on semiconductors and insulators", "design": {"substrate": "BaSiF6", "film": "LaSb", "fit": 1}, "method": "One abrupt interface between two stoichiometric slabs in vacuum, at 0 K, with the film strained to the substrate. Indices are on the axes of each space group's standard setting. Each crystal was relaxed beforehand in r²SCAN+rVV10 in VASP. The learned potential PET-MAD ranked its faces and endings, and with D3 chose the arrangement, and but for magnetic metals and some other magnets set the film's thinning and inner displacements and each slab's far face, which DFT holds as they are. r²SCAN+rVV10 in our DFT code (PAW, 480 eV, dipole correction) relaxed up to 6 Å on each side of the interface, and the same atoms of each slab alone, for up to three pairs of endings. The values are those of the pair with the highest work of separation less the cost of its two cuts, which is the potential's less what the bare slabs gain in DFT. Band edges are those of the unstrained bulk crystals in HSE06, plus any spin–orbit shift from r²SCAN in VASP, lined up by the atoms' potentials in each slab's middle, and followed to the interface along any field there.", "check_against_measurements": {"summary": "The barriers were compared with published measurements on 249 pairs, whatever face was measured and with a pair's two barriers related by its measured gap, and were 0.45 eV off for electrons and 0.53 for holes (root mean square), with the largest misses on wide gaps. Their differences between two substrates under one metal beat predicting none, though for electrons only narrowly without the gaps of over 5 eV, but those between two metals on one substrate didn't: they were 0.44 eV off against 0.38, though 70% of those measured at 0.2 eV or more had the right sign. The works were compared with those of 62 pairs, mostly from liquid drops on ceramics or glass and then raised by 28% (the median by which the solid metals' calculated surface energies exceed their liquids' measured surface tensions), and were 0.76 J/m² too high on average, most of all on nitrides, SiC and diamond, and their differences were worse than predicting none (1.04 against 0.54 J/m²). The dipole is unchecked. Where two metals' barriers were calculated to differ by 0.65 eV or more, the measured difference was typically a third of that, so a ranking of metals is the calculation's, and may not hold in real contacts. The 25 electron barriers that were calculated at 0.6 eV or less, with 1.5 eV or more for holes, were 0.5 eV too low on average. About a fifth of the library was added after this comparison: most of its magnets, ordered alloys and semimetals, every crystal of over 24 atoms, and those with Pr, Nd or a noble gas. Eleven electron barriers with those metals, seven of them Cr's, were then 0.77 eV off, or 0.43 without Cr on BN, which was 2.2 eV too low. Three more were stopped unfinished.", "properties": {"electron barrier": {"bar": "missed, with an error in a change of substrate of 0.63 eV, against a bar of 0.40 and 1.31 for predicting no change", "least_change_taken_as_resolved": "0.65 eV"}, "hole barrier": {"bar": "missed, with an error in a change of substrate of 0.80 eV, against a bar of 0.40 and 1.71 for predicting no change", "least_change_taken_as_resolved": "0.8 eV"}}, "failed": {"a barrier's change between two metals on one substrate": "an error of 0.44 eV, against a bar of 0.40 and 0.38 for predicting no change", "work of separation": "an error in a change of 1.04 J/m², against a bar of 0.45 and 0.54 for predicting no change"}}, "known_limit": "Against measurements of liquid metals on crystals with a gap, this method's works of separation did worse than predicting no change. They are those of ideal, clean faces, and can be many times the measured ones, above all on diamond, SiC and nitrides.", "warnings": ["Nothing tests how far the two crystals would react in time, or whether this interface could be grown. Other faces, endings or oxygen contents can give very different values."], "caution": "Some of these results are doubtful; see the notes after them.", "substrate": {"formula": "BaSiF6", "space_group": "R-3m", "lattice_lengths_A": [7.131, 7.131, 6.939], "face": "(11-20)", "cells_in_the_ending": 1, "outer_planes_before_relaxing": "F₂, BaSiF₂ at 1.2 Å, F₂ at 2.4 Å", "on_the_relaxed_bare_face": "each element's outermost atom lies at a depth of 0.0 Å for F, 1.1 Å for Si and 1.3 Å for Ba", "hse06_gap_eV": 10.32, "r2scan_rvv10_gap_without_spin_orbit_coupling_eV": 8.84, "spin_orbit_coupling_included": true, "bare_ionisation_energy_eV": 10.5, "bare_electron_affinity_eV": 0.18}, "film": {"formula": "LaSb", "space_group": "Fm-3m", "lattice_lengths_A": [6.539, 6.539, 6.539], "face": "(100)", "cells_in_the_ending": 1, "outer_planes_before_relaxing": "LaSb, LaSb at 3.3 Å", "on_the_relaxed_bare_face": "each element's outermost atom lies at a depth of 0.0 Å for Sb and 0.1 Å for La", "note": "The lattice lengths are the unstrained crystal's, and the bare levels the strained film's.", "bare_work_function_eV": 3.85}, "fit": "4 cells of LaSb(100) on 3 of BaSiF₆(11-20), with [011] along [1-10-1], in 85.7 Å² and 176 atoms; the film is strained by +3.0% and −2.7% in the plane and +0.2% along its normal", "values": {"electron_barrier_eV": 3.26, "hole_barrier_eV": 7.06, "work_of_separation_J_per_m2": 0.39, "shortest_distance_across_A": 2.66, "interface_dipole_eV": 0.42}, "standard_errors": {}, "definitions": {"electron_barrier_eV": "The substrate's conduction edge less the Fermi level.", "hole_barrier_eV": "The Fermi level less the substrate's valence edge.", "work_of_separation_J_per_m2": "The energy to part the interface into two relaxed slabs, with the film still strained.", "shortest_distance_across_A": "The shortest distance between an atom of the substrate and one of the film.", "interface_dipole_eV": "How far joining raises the film's levels against the substrate's, from where a common vacuum level puts them."}, "search": ["the learned potential PET-MAD, with D3's dispersion, relaxed 32 placings, and has a work of separation of 0.59 J/m² for this one", "BaSiF₆ ends, before relaxing and in one cell of its face, in F₂, BaSiF₂ at 1.2 Å, F₂ at 2.4 Å", "LaSb ends, before relaxing and in one cell of its face, in LaSb, LaSb at 3.3 Å"], "other_endings": [], "bonding": "shortest distance across 2.66 Å (La–F, the film's atom first); contacts within 1.17 times their covalent radii and 0.7 Å of both atoms' shortest: La–F 4.7 per nm² at 2.66–2.77 Å, La–Ba 2.3 per nm² at 4.79 Å", "structure": {"cell_A": [[4.722, 0.0, 0.0], [0.75, 18.148, 0.0], [0.0, 0.0, 46.08]], "symbols": "F F Ba Si F F F F F F Ba Si F F F F F F Ba Si F F F F F F Ba Si F F F F F F Ba Si F F F F F F Ba Si F F F F F F Ba Si F F F F F F Ba Si F F F F F F Ba Si F F F F F F Ba Si F F F F F F Ba Si F F F F F F Ba Si F F F F F F Ba Si F F F F F F Ba Si F F F F F F Ba Si F F F F F F Ba Si F F F F F F Ba Si F F F F F F Ba Si F F F F La Sb La Sb La Sb La Sb La Sb La Sb La Sb La Sb La Sb La Sb La Sb La Sb La Sb La Sb La Sb La Sb", "substrate_atoms": 144, "positions_from_the_learned_potential_A": [[3.41, 0.62, 6.63], [4.71, 5.42, 6.63], [4.06, 3.02, 7.91], [1.04, 6.05, 7.76], [1.83, 4.52, 7.78], [1.57, 1.52, 7.79], [4.72, 5.48, 9.0], [3.42, 0.57, 8.99], [2.78, 3.56, 10.25], [0.62, 2.49, 10.25], [3.4, 6.05, 11.39], [1.7, 3.02, 11.45], [2.4, 1.49, 11.44], [1.0, 4.56, 11.44], [0.61, 2.49, 12.63], [2.79, 3.56, 12.63], [3.45, 0.54, 13.82], [4.67, 5.51, 13.82], [4.06, 3.02, 15.01], [1.04, 6.05, 15.01], [1.74, 4.51, 15.01], [1.66, 1.54, 15.01], [4.67, 5.51, 16.19], [3.45, 0.54, 16.19], [2.79, 3.56, 17.38], [0.61, 2.49, 17.38], [3.4, 6.05, 18.57], [1.7, 3.02, 18.57], [2.41, 1.48, 18.57], [0.99, 4.57, 18.57], [0.61, 2.49, 19.76], [2.79, 3.56, 19.76], [3.45, 0.54, 20.95], [4.67, 5.51, 20.95], [4.06, 3.02, 22.04], [1.05, 6.03, 22.12], [1.76, 4.49, 22.13], [1.64, 1.56, 22.13], [4.72, 5.47, 23.34], [3.41, 0.58, 23.34], [2.79, 3.54, 24.62], [0.61, 2.51, 24.62], [0.04, 0.01, 25.58], [1.7, 3.03, 25.8], [2.38, 1.47, 25.83], [1.03, 4.59, 25.83], [0.57, 2.55, 26.99], [2.83, 3.5, 26.99], [2.08, 6.67, 6.63], [3.38, 11.47, 6.63], [2.74, 9.07, 7.91], [4.44, 12.1, 7.76], [0.5, 10.57, 7.78], [4.97, 7.57, 7.79], [3.39, 11.53, 9.0], [2.09, 6.62, 8.99], [1.46, 9.61, 10.25], [4.01, 8.54, 10.25], [2.08, 12.1, 11.39], [0.38, 9.07, 11.45], [1.08, 7.54, 11.44], [4.4, 10.61, 11.44], [4.01, 8.54, 12.63], [1.46, 9.61, 12.63], [2.12, 6.58, 13.82], [3.35, 11.56, 13.82], [2.74, 9.07, 15.01], [4.44, 12.1, 15.01], [5.14, 10.56, 15.01], [0.33, 7.59, 15.01], [3.35, 11.56, 16.19], [2.12, 6.58, 16.19], [1.46, 9.61, 17.38], [4.01, 8.54, 17.38], [2.07, 12.1, 18.57], [5.1, 9.07, 18.57], [1.08, 7.53, 18.57], [4.39, 10.62, 18.57], [4.01, 8.54, 19.76], [1.46, 9.61, 19.76], [2.12, 6.58, 20.95], [3.35, 11.56, 20.95], [2.73, 9.08, 22.06], [4.43, 12.1, 22.12], [5.14, 10.57, 22.12], [0.33, 7.56, 22.21], [3.36, 11.55, 23.35], [2.16, 6.55, 23.31], [1.18, 9.69, 24.43], [3.8, 8.62, 24.81], [3.37, 6.04, 25.58], [0.39, 9.06, 25.78], [1.05, 7.5, 25.54], [4.39, 10.59, 26.09], [4.3, 8.36, 27.15], [1.68, 9.52, 26.7], [0.76, 12.72, 6.63], [2.06, 17.52, 6.63], [1.41, 15.12, 7.91], [3.11, 18.15, 7.76], [3.9, 16.62, 7.78], [3.65, 13.62, 7.79], [2.07, 17.58, 9.0], [0.77, 12.66, 8.99], [4.86, 15.66, 10.25], [2.69, 14.59, 10.25], [0.75, 18.15, 11.39], [3.77, 15.12, 11.45], [4.48, 13.58, 11.44], [3.07, 16.66, 11.44], [2.69, 14.59, 12.63], [4.86, 15.66, 12.63], [0.8, 12.63, 13.82], [2.02, 17.61, 13.82], [1.41, 15.12, 15.01], [3.11, 18.15, 15.01], [3.82, 16.6, 15.01], [3.73, 13.64, 15.01], [2.02, 17.61, 16.19], [0.8, 12.63, 16.19], [4.86, 15.66, 17.38], [2.69, 14.59, 17.38], [5.47, 18.15, 18.57], [3.77, 15.12, 18.57], [4.48, 13.58, 18.57], [3.07, 16.67, 18.57], [2.69, 14.59, 19.76], [4.86, 15.66, 19.76], [0.8, 12.63, 20.95], [2.02, 17.61, 20.95], [1.42, 15.12, 22.06], [2.35, 0.02, 22.12], [3.82, 16.63, 22.21], [3.73, 13.63, 22.12], [1.98, 17.64, 23.31], [0.78, 12.64, 23.35], [5.07, 15.58, 24.81], [2.96, 14.51, 24.43], [2.07, 12.1, 25.64], [3.76, 15.14, 25.77], [4.48, 13.61, 26.09], [3.1, 16.7, 25.54], [2.47, 14.69, 26.7], [4.58, 15.84, 27.15], [1.79, 5.28, 39.29], [4.25, 7.54, 39.45], [4.26, 7.54, 36.17], [1.79, 5.27, 36.13], [1.8, 5.28, 32.77], [4.26, 7.54, 32.9], [4.3, 7.71, 29.62], [1.83, 5.43, 29.51], [1.61, 0.74, 39.29], [4.06, 3.0, 39.45], [4.07, 3.01, 36.17], [1.6, 0.73, 36.13], [1.6, 0.75, 32.77], [4.06, 3.01, 32.74], [4.06, 3.02, 29.29], [1.56, 0.6, 29.5], [2.17, 14.35, 39.29], [4.62, 16.62, 39.45], [4.63, 16.62, 36.17], [2.16, 14.34, 36.13], [2.16, 14.37, 32.93], [4.61, 16.63, 32.9], [4.58, 16.47, 29.62], [2.13, 14.23, 29.78], [1.98, 9.81, 39.29], [4.43, 12.08, 39.45], [4.44, 12.08, 36.17], [1.98, 9.8, 36.13], [1.99, 9.81, 32.93], [4.43, 12.09, 33.02], [4.43, 12.09, 29.9], [2.01, 9.94, 29.79]], "relaxed_positions_A": [[3.41, 0.62, 6.63], [4.71, 5.42, 6.63], [4.06, 3.02, 7.91], [1.04, 6.05, 7.76], [1.83, 4.52, 7.78], [1.57, 1.52, 7.79], [4.72, 5.48, 9.0], [3.42, 0.57, 8.99], [2.78, 3.56, 10.25], [0.62, 2.49, 10.25], [3.4, 6.05, 11.39], [1.7, 3.02, 11.45], [2.4, 1.49, 11.44], [1.0, 4.56, 11.44], [0.61, 2.49, 12.63], [2.79, 3.56, 12.63], [3.45, 0.54, 13.82], [4.67, 5.51, 13.82], [4.06, 3.02, 15.01], [1.04, 6.05, 15.01], [1.74, 4.51, 15.01], [1.66, 1.54, 15.01], [4.67, 5.51, 16.19], [3.45, 0.54, 16.19], [2.79, 3.56, 17.38], [0.61, 2.49, 17.38], [3.4, 6.05, 18.57], [1.7, 3.02, 18.57], [2.41, 1.48, 18.57], [0.99, 4.57, 18.57], [0.61, 2.49, 19.76], [2.79, 3.56, 19.76], [3.45, 0.54, 20.95], [4.67, 5.51, 20.95], [4.06, 3.02, 22.13], [1.05, 6.03, 22.13], [1.74, 4.49, 22.11], [1.65, 1.56, 22.1], [4.71, 5.48, 23.33], [3.42, 0.56, 23.33], [2.78, 3.55, 24.53], [0.62, 2.49, 24.53], [0.03, 0.01, 25.72], [1.7, 3.02, 25.73], [2.38, 1.47, 25.73], [1.01, 4.58, 25.73], [0.59, 2.54, 26.9], [2.81, 3.51, 26.9], [2.08, 6.67, 6.63], [3.38, 11.47, 6.63], [2.74, 9.07, 7.91], [4.44, 12.1, 7.76], [0.5, 10.57, 7.78], [4.97, 7.57, 7.79], [3.39, 11.53, 9.0], [2.09, 6.62, 8.99], [1.46, 9.61, 10.25], [4.01, 8.54, 10.25], [2.08, 12.1, 11.39], [0.38, 9.07, 11.45], [1.08, 7.54, 11.44], [4.4, 10.61, 11.44], [4.01, 8.54, 12.63], [1.46, 9.61, 12.63], [2.12, 6.58, 13.82], [3.35, 11.56, 13.82], [2.74, 9.07, 15.01], [4.44, 12.1, 15.01], [5.14, 10.56, 15.01], [0.33, 7.59, 15.01], [3.35, 11.56, 16.19], [2.12, 6.58, 16.19], [1.46, 9.61, 17.38], [4.01, 8.54, 17.38], [2.07, 12.1, 18.57], [5.1, 9.07, 18.57], [1.08, 7.53, 18.57], [4.39, 10.62, 18.57], [4.01, 8.54, 19.76], [1.46, 9.61, 19.76], [2.12, 6.58, 20.95], [3.35, 11.56, 20.95], [2.74, 9.07, 22.16], [4.43, 12.1, 22.12], [5.14, 10.57, 22.1], [0.34, 7.57, 22.19], [3.37, 11.55, 23.33], [2.16, 6.54, 23.3], [1.18, 9.65, 24.35], [3.79, 8.58, 24.74], [3.36, 6.04, 25.72], [0.39, 9.04, 25.71], [1.04, 7.48, 25.48], [4.39, 10.58, 25.97], [4.29, 8.38, 27.07], [1.69, 9.52, 26.6], [0.76, 12.72, 6.63], [2.06, 17.52, 6.63], [1.41, 15.12, 7.91], [3.11, 18.15, 7.76], [3.9, 16.62, 7.78], [3.65, 13.62, 7.79], [2.07, 17.58, 9.0], [0.77, 12.66, 8.99], [4.86, 15.66, 10.25], [2.69, 14.59, 10.25], [0.75, 18.15, 11.39], [3.77, 15.12, 11.45], [4.48, 13.58, 11.44], [3.07, 16.66, 11.44], [2.69, 14.59, 12.63], [4.86, 15.66, 12.63], [0.8, 12.63, 13.82], [2.02, 17.61, 13.82], [1.41, 15.12, 15.01], [3.11, 18.15, 15.01], [3.82, 16.6, 15.01], [3.73, 13.64, 15.01], [2.02, 17.61, 16.19], [0.8, 12.63, 16.19], [4.86, 15.66, 17.38], [2.69, 14.59, 17.38], [5.47, 18.15, 18.57], [3.77, 15.12, 18.57], [4.48, 13.58, 18.57], [3.07, 16.67, 18.57], [2.69, 14.59, 19.76], [4.86, 15.66, 19.76], [0.8, 12.63, 20.95], [2.02, 17.61, 20.95], [1.41, 15.13, 22.15], [2.35, 0.02, 22.14], [3.81, 16.62, 22.18], [3.73, 13.63, 22.09], [1.98, 17.66, 23.3], [0.79, 12.64, 23.33], [5.07, 15.61, 24.73], [2.97, 14.54, 24.34], [2.08, 12.1, 25.71], [3.76, 15.16, 25.71], [4.49, 13.62, 25.97], [3.1, 16.71, 25.48], [2.46, 14.68, 26.61], [4.58, 15.81, 27.07], [1.79, 5.29, 39.27], [4.24, 7.55, 39.43], [4.25, 7.56, 36.14], [1.79, 5.28, 36.11], [1.8, 5.28, 32.76], [4.26, 7.54, 32.87], [4.3, 7.71, 29.64], [1.82, 5.42, 29.41], [1.6, 0.75, 39.27], [4.06, 3.02, 39.43], [4.07, 3.02, 36.14], [1.6, 0.74, 36.11], [1.6, 0.76, 32.76], [4.06, 3.02, 32.7], [4.06, 3.02, 29.33], [1.57, 0.61, 29.41], [2.17, 14.36, 39.27], [4.62, 16.63, 39.43], [4.63, 16.63, 36.14], [2.16, 14.35, 36.11], [2.16, 14.37, 32.92], [4.62, 16.64, 32.87], [4.57, 16.47, 29.64], [2.13, 14.24, 29.7], [1.98, 9.83, 39.27], [4.43, 12.09, 39.43], [4.44, 12.09, 36.14], [1.97, 9.82, 36.11], [1.99, 9.81, 32.92], [4.44, 12.09, 32.98], [4.44, 12.09, 29.88], [2.01, 9.94, 29.71]], "largest_force_eV_per_A": 0.118}, "notes_on_the_results": {"warnings": ["LaSb has few states at its Fermi level, which its faces, strain or doping can therefore move, and it's calculated without spin–orbit coupling."]}, "run_times": ["structure search with the learned potential PET-MAD and D3 (176 atoms): 715 s on 16 vCPUs (AMD EPYC).", "r²SCAN+rVV10 potentials and edges of a bulk crystal in our DFT code (8 atoms): 7 s on 16 vCPUs (Intel Xeon).", "HSE06 band edges of a bulk crystal in our DFT code (8 atoms): 8 s on 16 vCPUs (AMD EPYC).", "r²SCAN+rVV10 relaxation of a slab in our DFT code, 3 runs (32 to 176 atoms): 39 to 1,837 s each on 16 vCPUs (AMD EPYC).", "r²SCAN+rVV10 single point of a slab in our DFT code, 2 runs (144 to 176 atoms): 273 to 359 s each on 60 vCPUs (AMD EPYC).", "r²SCAN+rVV10 single point of a slab in our DFT code (32 atoms): 111 s on 16 vCPUs (Intel Xeon)."]}